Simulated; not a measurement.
{"formula": "Ta4NbRu", "space_group": "Cmmm", "property": "plasma frequency and Fermi velocity", "method": {"name": "r²SCAN", "program": "The DFT code and BoltzTraP2 26.3.1", "known_error": "In our tests on 28 metals, its plasma frequencies missed the measured ones by 13% in the median and were mostly too high, most of all in the magnets Fe and FeSn, at 1.7 and 2.6 times the measured."}, "notes": ["BoltzTraP2 interpolated the bands from 808 irreducible k-points. The sums over the Fermi surface are at 300 K, without spin–orbit coupling. The plasma frequency is Drude's, unscreened. All electrons are taken to have one mean free path λ, which isn't calculated. Correlations that make electrons heavier are left out."], "caution": "The crystal's structure or ground state is in some doubt; see the notes after the results.", "structure": {"cell": {"a": 4.564, "b": 9.843, "c": 4.557}, "sites": [["Ta", "4i", 0, 0.3379, 0], ["Ta", "4j", 0, 0.1602, 0.5], ["Nb", "2a", 0, 0, 0], ["Ru", "2c", 0.5, 0, 0.5]], "relaxed_in": "r²SCAN", "starting_structure": "a guess, made by putting other elements into another crystal's structure, and relaxing or resizing it with learned potentials"}, "values": {"plasma_frequency_eV": 5.65, "rms_fermi_velocity_1e5_m_per_s": 5.59, "resistivity_times_mean_free_path_1e-16_ohm_m2": 9.37, "lowest_plasma_frequency_eV": 4.1, "highest_plasma_frequency_eV": 6.3, "resistivity_times_mean_free_path_along_best_axis_1e-16_ohm_m2": 7.39, "resistivity_times_mean_free_path_along_worst_axis_1e-16_ohm_m2": 19.1}, "ground_state": {"method": "r²SCAN", "program": "dft", "energy_above_hull_meV_per_atom": 0, "magnetic_order": "none"}, "notes_on_the_results": {"notes": ["The plasma frequency is 6.30 eV along a, 6.26 along c and 4.10 along b, with a root mean square of 5.65. On their own k-mesh, these sums have 0.67 states per eV and atom at the Fermi level.", "The resistivity times λ is 7.39 × 10⁻¹⁶ Ω m² along c, 7.55 along a and 19.1 along b, with a harmonic mean of 9.37.", "The remaining notes are on the crystal's structure and ground state.", "Learned potentials relaxed some other structures of this formula and put them higher, and DFT didn't calculate them, so one may still be lower."]}, "run_times": {"this_property": ["r²SCAN single point with band energies (6 atoms, 432 k-points, bands at 125 k-points): 21 s on 4 vCPUs (AMD EPYC).", "r²SCAN single point with band energies, 4 runs (6 atoms, 432 k-points): from 9 s (bands at 323 k-points) to 14 s (bands at 808 k-points) on 16 vCPUs (AMD EPYC), summing to 42 s.", "BoltzTraP2, band interpolation and Boltzmann transport, 3 runs (6 atoms): from 8 s (7 bands, 125 irreducible k-points) to 14 s (8 bands, 808 irreducible k-points) on 4 vCPUs (Intel Xeon), summing to 32 s.", "Together these used 15 vCPU-minutes."]}}